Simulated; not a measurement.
{"material": "P6/mmm ScB₂(0001) on R3m InSe(0001)", "family": "metals on semiconductors and insulators", "design": {"substrate": "InSe R3m", "film": "ScB2", "fit": 1}, "method": "One abrupt interface between two stoichiometric slabs in vacuum, at 0 K, with the film strained to the substrate. Indices are on the axes of each space group's standard setting. Each crystal was relaxed beforehand in r²SCAN+rVV10 in VASP. The learned potential PET-MAD ranked its faces and endings, and with D3 chose the arrangement, and but for magnetic metals and some other magnets set the film's thinning and inner displacements and each slab's far face, which DFT holds as they are. r²SCAN+rVV10 in our DFT code (PAW, 480 eV, dipole correction) relaxed up to 6 Å on each side of the interface, and the same atoms of each slab alone, for up to three pairs of endings. The values are those of the pair with the highest work of separation less the cost of its two cuts, which is the potential's less what the bare slabs gain in DFT. Band edges are those of the unstrained bulk crystals in HSE06, plus any spin–orbit shift from r²SCAN in VASP, lined up by the atoms' potentials in each slab's middle, and followed to the interface along any field there.", "check_against_measurements": {"summary": "The barriers were compared with published measurements on 249 pairs, whatever face was measured and with a pair's two barriers related by its measured gap, and were 0.45 eV off for electrons and 0.53 for holes (root mean square), with the largest misses on wide gaps. Their differences between two substrates under one metal beat predicting none, though for electrons only narrowly without the gaps of over 5 eV, but those between two metals on one substrate didn't: they were 0.44 eV off against 0.38, though 70% of those measured at 0.2 eV or more had the right sign. The works were compared with those of 62 pairs, mostly from liquid drops on ceramics or glass and then raised by 28% (the median by which the solid metals' calculated surface energies exceed their liquids' measured surface tensions), and were 0.76 J/m² too high on average, most of all on nitrides, SiC and diamond, and their differences were worse than predicting none (1.04 against 0.54 J/m²). The dipole is unchecked. Where two metals' barriers were calculated to differ by 0.65 eV or more, the measured difference was typically a third of that, so a ranking of metals is the calculation's, and may not hold in real contacts. The 25 electron barriers that were calculated at 0.6 eV or less, with 1.5 eV or more for holes, were 0.5 eV too low on average. About a fifth of the library was added after this comparison: most of its magnets, ordered alloys and semimetals, every crystal of over 24 atoms, and those with Pr, Nd or a noble gas. Eleven electron barriers with those metals, seven of them Cr's, were then 0.77 eV off, or 0.43 without Cr on BN, which was 2.2 eV too low. Three more were stopped unfinished.", "properties": {"electron barrier": {"bar": "missed, with an error in a change of substrate of 0.63 eV, against a bar of 0.40 and 1.31 for predicting no change", "least_change_taken_as_resolved": "0.65 eV"}, "hole barrier": {"bar": "missed, with an error in a change of substrate of 0.80 eV, against a bar of 0.40 and 1.71 for predicting no change", "least_change_taken_as_resolved": "0.8 eV"}}, "failed": {"a barrier's change between two metals on one substrate": "an error of 0.44 eV, against a bar of 0.40 and 0.38 for predicting no change", "work of separation": "an error in a change of 1.04 J/m², against a bar of 0.45 and 0.54 for predicting no change"}}, "known_limit": "Against measurements of liquid metals on crystals with a gap, this method's works of separation did worse than predicting no change. They are those of ideal, clean faces, and can be many times the measured ones, above all on diamond, SiC and nitrides. Our DFT code often warns that a k-mesh, which is shifted off Γ, lacks the crystal's symmetry. For 107 bulk crystals with that warning, the HSE06 gaps were within 0.1 eV of VASP's. Its effect on the slabs is untested.", "warnings": ["Nothing tests how far the two crystals would react in time, or whether this interface could be grown. Other faces, endings or oxygen contents can give very different values."], "caution": "Some of these results are doubtful; see the notes after them.", "substrate": {"formula": "InSe", "space_group": "R3m", "lattice_lengths_A": [4.022, 4.022, 25.297], "face": "(0001)", "cells_in_the_ending": 1, "outer_planes_before_relaxing": "Se, In at 1.3 Å", "on_the_relaxed_bare_face": "each element's outermost atom lies at a depth of 0.0 Å for Se and 1.3 Å for In", "hse06_gap_eV": 1.12, "r2scan_rvv10_gap_without_spin_orbit_coupling_eV": 0.8, "spin_orbit_coupling_included": true, "bare_ionisation_energy_eV": 5.68, "bare_electron_affinity_eV": 4.55}, "film": {"formula": "ScB2", "space_group": "P6/mmm", "lattice_lengths_A": [3.143, 3.143, 3.53], "face": "(0001)", "cells_in_the_ending": 1, "outer_planes_before_relaxing": "Sc, B₂ at 1.8 Å", "on_the_relaxed_bare_face": "each element's outermost atom lies at a depth of 0.0 Å for Sc and 1.7 Å for B", "note": "The lattice lengths are the unstrained crystal's, and the bare levels the strained film's.", "bare_work_function_eV": 4.02}, "fit": "7 cells of ScB₂(0001) on 4 of InSe(0001), with [1-540] along [1-210], in 56.0 Å² and 132 atoms; the film is strained by −3.3% and −3.3% in the plane and +1.2% along its normal", "values": {"electron_barrier_eV": 0.75, "hole_barrier_eV": 0.38, "work_of_separation_J_per_m2": 2.19, "shortest_distance_across_A": 2.53, "interface_dipole_eV": -1.28}, "standard_errors": {}, "definitions": {"electron_barrier_eV": "The substrate's conduction edge less the Fermi level.", "hole_barrier_eV": "The Fermi level less the substrate's valence edge.", "work_of_separation_J_per_m2": "The energy to part the interface into two relaxed slabs, with the film still strained.", "shortest_distance_across_A": "The shortest distance between an atom of the substrate and one of the film.", "interface_dipole_eV": "How far joining raises the film's levels against the substrate's, from where a common vacuum level puts them."}, "search": ["the learned potential PET-MAD, with D3's dispersion, relaxed 32 placings of 2 pairs of endings, and has a work of separation of 2.38 J/m² for this one", "InSe ends, before relaxing and in one cell of its face, in Se, In at 1.3 Å", "ScB₂ ends, before relaxing and in one cell of its face, in Sc, B₂ at 1.8 Å"], "other_endings": [], "bonding": "shortest distance across 2.53 Å (Sc–Se, the film's atom first); contacts within 1.17 times their covalent radii and 0.7 Å of both atoms' shortest: Sc–Se 21.4 per nm² at 2.53–2.96 Å", "structure": {"cell_A": [[8.044, 0.0, 0.0], [-4.022, 6.966, 0.0], [0.0, 0.0, 50.4]], "symbols": "Se In In Se Se In In Se Se In In Se Se In In Se Se In In Se Se In In Se Se In In Se Se In In Se Se In In Se Se In In Se Se In In Se Se In In Se B B Sc B B Sc B B Sc B B Sc B B Sc B B Sc B B Sc B B Sc B B Sc B B Sc B B Sc B B Sc B B Sc B B Sc B B Sc B B Sc B B Sc B B Sc B B Sc B B Sc B B Sc B B Sc B B Sc B B Sc B B Sc B B Sc B B Sc B B Sc", "substrate_atoms": 48, "positions_from_the_learned_potential_A": [[2.02, 3.49, 6.81], [0.0, 2.33, 8.08], [-0.0, 2.32, 10.87], [4.02, 0.0, 12.14], [-0.0, 2.32, 15.25], [2.01, 1.16, 16.52], [2.01, 1.16, 19.31], [0.0, 2.32, 20.58], [2.01, 1.16, 23.68], [0.0, 0.01, 24.97], [-0.0, 2.36, 27.16], [-0.49, 4.47, 29.18], [4.03, 0.01, 6.81], [-2.01, 5.81, 8.08], [-2.01, 5.81, 10.87], [2.01, 3.48, 12.14], [-2.01, 5.81, 15.25], [0.0, 4.64, 16.52], [0.0, 4.64, 19.31], [-2.01, 5.81, 20.58], [-0.0, 4.64, 23.68], [-2.01, 3.48, 24.99], [-2.04, 5.81, 27.15], [2.03, 1.59, 29.17], [-2.01, 3.49, 6.81], [4.03, 2.33, 8.08], [4.02, 2.32, 10.87], [8.04, 0.0, 12.14], [4.02, 2.32, 15.25], [6.03, 1.16, 16.52], [6.03, 1.16, 19.31], [4.02, 2.32, 20.58], [6.03, 1.16, 23.68], [0.0, 6.96, 25.0], [4.01, 2.34, 27.16], [3.95, 4.62, 29.2], [0.0, 0.01, 6.81], [2.02, 5.81, 8.08], [2.01, 5.81, 10.87], [6.03, 3.48, 12.14], [2.01, 5.81, 15.25], [4.02, 4.64, 16.52], [4.02, 4.64, 19.31], [2.01, 5.81, 20.58], [4.02, 4.64, 23.68], [2.0, 3.48, 24.98], [2.12, 5.81, 27.14], [6.34, 0.89, 29.17], [-0.65, 3.95, 43.59], [-1.22, 5.61, 43.59], [0.5, 5.28, 41.91], [-0.64, 3.95, 40.09], [-1.22, 5.61, 40.09], [0.51, 5.28, 38.31], [-0.64, 3.96, 36.53], [-1.22, 5.62, 36.53], [0.51, 5.28, 34.76], [-0.64, 3.94, 32.96], [-1.21, 5.59, 32.98], [0.55, 5.32, 31.32], [-2.94, 5.94, 43.59], [0.5, 0.63, 43.59], [2.23, 0.3, 41.91], [-2.94, 5.94, 40.09], [0.51, 0.64, 40.09], [2.23, 0.31, 38.31], [-2.94, 5.95, 36.53], [0.51, 0.64, 36.53], [2.22, 0.31, 34.76], [-2.95, 5.93, 32.96], [0.5, 0.65, 32.93], [2.24, 0.24, 31.31], [4.53, 2.96, 43.59], [3.95, 4.61, 43.59], [-2.37, 4.29, 41.91], [4.53, 2.96, 40.09], [3.95, 4.62, 40.09], [-2.37, 4.29, 38.31], [4.53, 2.96, 36.53], [3.95, 4.62, 36.53], [-2.37, 4.29, 34.76], [4.52, 2.97, 32.96], [3.95, 4.62, 32.97], [-2.35, 4.27, 31.21], [6.82, 0.97, 43.59], [6.25, 2.62, 43.59], [-0.07, 2.3, 41.91], [6.83, 0.97, 40.09], [6.25, 2.63, 40.09], [-0.07, 2.3, 38.31], [6.83, 0.97, 36.53], [6.25, 2.63, 36.53], [-0.07, 2.3, 34.76], [6.83, 0.98, 32.96], [6.26, 2.63, 32.93], [-0.06, 2.3, 31.09], [2.23, 4.95, 43.59], [1.65, 6.6, 43.59], [3.38, 6.28, 41.91], [2.23, 4.95, 40.09], [1.66, 6.61, 40.09], [3.38, 6.28, 38.31], [2.23, 4.95, 36.53], [1.65, 6.61, 36.53], [3.38, 6.29, 34.76], [2.25, 4.95, 32.96], [1.67, 6.63, 32.98], [3.38, 6.3, 31.21], [1.65, 1.96, 43.59], [1.08, 3.62, 43.59], [2.8, 3.29, 41.91], [1.66, 1.96, 40.09], [1.08, 3.62, 40.09], [2.8, 3.29, 38.31], [1.65, 1.97, 36.53], [1.08, 3.63, 36.53], [2.8, 3.3, 34.76], [1.64, 1.96, 32.96], [1.08, 3.61, 32.94], [2.79, 3.28, 31.22], [-0.07, 6.94, 43.59], [3.38, 1.63, 43.59], [5.1, 1.3, 41.91], [-0.07, 6.94, 40.09], [3.38, 1.63, 40.09], [5.1, 1.3, 38.31], [-0.07, 6.94, 36.53], [3.38, 1.64, 36.53], [5.1, 1.31, 34.76], [-0.07, 6.94, 33.01], [3.36, 1.64, 32.98], [5.04, 1.32, 31.31]], "relaxed_positions_A": [[2.02, 3.49, 6.81], [0.0, 2.33, 8.08], [0.0, 2.32, 10.87], [4.02, 0.0, 12.14], [0.0, 2.32, 15.25], [2.01, 1.16, 16.52], [2.01, 1.16, 19.31], [0.0, 2.32, 20.58], [2.01, 1.16, 23.68], [-0.01, 0.01, 24.98], [-0.03, 2.36, 27.11], [-0.49, 4.46, 29.16], [4.03, 0.01, 6.81], [-2.01, 5.81, 8.08], [-2.01, 5.81, 10.87], [2.01, 3.48, 12.14], [-2.01, 5.81, 15.25], [0.0, 4.64, 16.52], [0.0, 4.64, 19.31], [-2.01, 5.81, 20.58], [0.0, 4.64, 23.68], [-2.01, 3.49, 25.0], [-2.05, 5.87, 27.12], [2.0, 1.59, 29.14], [-2.01, 3.49, 6.81], [4.03, 2.33, 8.08], [4.02, 2.32, 10.87], [8.04, 0.0, 12.14], [4.02, 2.32, 15.25], [6.03, 1.16, 16.52], [6.03, 1.16, 19.31], [4.02, 2.32, 20.58], [6.03, 1.16, 23.68], [-0.0, 6.96, 25.01], [4.01, 2.38, 27.13], [3.97, 4.65, 29.21], [0.0, 0.01, 6.81], [2.02, 5.81, 8.08], [2.01, 5.81, 10.87], [6.03, 3.48, 12.14], [2.01, 5.81, 15.25], [4.02, 4.64, 16.52], [4.02, 4.64, 19.31], [2.01, 5.81, 20.58], [4.02, 4.64, 23.68], [2.0, 3.47, 25.0], [2.04, 5.83, 27.1], [6.35, 0.88, 29.15], [-0.64, 3.96, 43.58], [-1.21, 5.61, 43.58], [0.51, 5.29, 41.9], [-0.64, 3.96, 40.08], [-1.21, 5.62, 40.08], [0.51, 5.29, 38.3], [-0.64, 3.96, 36.52], [-1.21, 5.62, 36.52], [0.52, 5.29, 34.73], [-0.63, 3.96, 32.94], [-1.21, 5.61, 32.96], [0.56, 5.33, 31.29], [-2.94, 5.95, 43.58], [0.51, 0.64, 43.58], [2.23, 0.31, 41.9], [-2.93, 5.95, 40.08], [0.51, 0.64, 40.08], [2.24, 0.31, 38.3], [-2.93, 5.95, 36.52], [0.51, 0.65, 36.52], [2.23, 0.31, 34.73], [-2.94, 5.94, 32.94], [0.51, 0.65, 32.92], [2.24, 0.26, 31.29], [4.53, 2.96, 43.58], [3.96, 4.62, 43.58], [-2.36, 4.29, 41.9], [4.54, 2.96, 40.08], [3.96, 4.62, 40.08], [-2.36, 4.3, 38.3], [4.54, 2.97, 36.52], [3.96, 4.63, 36.52], [-2.36, 4.29, 34.74], [4.53, 2.98, 32.94], [3.96, 4.63, 32.96], [-2.33, 4.29, 31.22], [6.83, 0.97, 43.58], [6.26, 2.63, 43.58], [-0.06, 2.3, 41.9], [6.83, 0.97, 40.08], [6.26, 2.63, 40.08], [-0.06, 2.31, 38.3], [6.83, 0.98, 36.52], [6.26, 2.64, 36.52], [-0.06, 2.3, 34.74], [6.84, 0.99, 32.95], [6.27, 2.64, 32.92], [-0.06, 2.31, 31.14], [2.24, 4.95, 43.58], [1.66, 6.61, 43.58], [3.38, 6.28, 41.9], [2.24, 4.95, 40.08], [1.66, 6.61, 40.08], [3.39, 6.29, 38.3], [2.24, 4.96, 36.52], [1.66, 6.62, 36.52], [3.39, 6.29, 34.74], [2.25, 4.96, 32.94], [1.67, 6.63, 32.95], [3.38, 6.31, 31.21], [1.66, 1.97, 43.58], [1.09, 3.62, 43.58], [2.81, 3.3, 41.9], [1.66, 1.97, 40.08], [1.09, 3.63, 40.08], [2.81, 3.3, 38.3], [1.66, 1.97, 36.52], [1.09, 3.63, 36.52], [2.81, 3.3, 34.74], [1.65, 1.97, 32.94], [1.09, 3.62, 32.92], [2.8, 3.28, 31.2], [-0.06, 6.94, 43.58], [3.38, 1.63, 43.58], [5.11, 1.31, 41.9], [-0.06, 6.94, 40.08], [3.39, 1.64, 40.08], [5.11, 1.31, 38.3], [-0.06, 6.95, 36.52], [3.39, 1.64, 36.52], [5.11, 1.32, 34.73], [-0.06, 6.95, 32.96], [3.37, 1.65, 32.95], [5.06, 1.33, 31.29]], "largest_force_eV_per_A": 0.031}, "notes_on_the_results": {"warnings": ["The joined cell has rearranged, moving an atom of Se in InSe by 4.4 Å, and another search could end elsewhere."]}, "run_times": ["structure search with the learned potential PET-MAD and D3 (132 atoms): 263 s on 16 vCPUs (AMD EPYC).", "r²SCAN+rVV10 potentials and edges of a bulk crystal in our DFT code (4 atoms): 8 s on 16 vCPUs (Intel Xeon).", "HSE06 band edges of a bulk crystal in our DFT code (4 atoms): 13 s on 16 vCPUs (AMD EPYC).", "r²SCAN+rVV10 relaxation of a slab in our DFT code, 3 runs (48 to 132 atoms): 25 to 336 s each on 16 vCPUs (AMD EPYC, Intel Xeon).", "r²SCAN+rVV10 single point of a slab in our DFT code (132 atoms): 331 s on 60 vCPUs (AMD EPYC).", "r²SCAN+rVV10 single point of a slab in our DFT code, 2 runs (48 to 84 atoms): 104 to 265 s each on 16 vCPUs (AMD EPYC, Intel Xeon)."]}